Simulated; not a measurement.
{"formula": "LaAtCl2", "space_group": "P2_1/m", "property": "effective masses", "method": {"name": "r²SCAN+rVV10 without spin–orbit coupling or phonons, as the bare bands' conductivity masses, averaged over each edge's carriers at 300 K", "program": "The DFT code and BoltzTraP2 26.3.1"}, "notes": ["A carrier's mass is the harmonic mean over directions.", "The distance to the next band is the least at one k-point, among the states within 0.1 eV of the edge.", "A density-of-states mass gives the effective density of states at 300 K, and can lie under the conductivity mass where a band isn't parabolic.", "Spin–orbit coupling on its heavy atoms can change the masses markedly.", "Values are capped at 50 mₑ. A heavier mass is only rough, and the interpolation's noise can make it far too light.", "The remaining notes are on the crystal's structure and ground state.", "Nearly all the compounds of At from which the hull is built are copies of like elements' compounds, so a missing competing phase is likelier than usual.", "Spin–orbit coupling, left out unless a result names it, is strong in At. In our r²SCAN tests it raised four astatides' formation energies by 0.2 eV per At atom, lowered KAtF₄'s by as much, and narrowed the astatides' gaps by up to 0.9 eV.", "The gap of a halide in r²SCAN+rVV10 is typically 25 to 35% too narrow, by our tests.", "With spin–orbit coupling a gap in r²SCAN+rVV10 is usually too narrow, so it needn't be nearer the real one than the gap without."], "caution": "Some of these results are doubtful; see the notes after them.", "values": {"electron_mass_mₑ": 34, "electron_masses_by_direction_mₑ": {"at 7° from [101]": 25, "along b": 38, "along [10−1]": 44}, "electron_density_of_states_mass_mₑ": 17, "effective_density_of_conduction_states_at_300_K_per_cm3": 1.7e+21, "conduction_bottom_at": "Γ", "distance_to_the_next_conduction_band_eV": 0.0, "hole_mass_mₑ": 1.5, "hole_masses_by_direction_mₑ": {"along a": 0.64, "along b": 2.3, "normal to the ab plane": "over 50"}, "hole_density_of_states_mass_mₑ": 3.4, "effective_density_of_valence_states_at_300_K_per_cm3": 1.5e+20, "valence_top_at": "Γ", "distance_to_the_next_valence_band_eV": 0.1}, "structure": {"cell": {"a": 7.256, "b": 4.503, "c": 8.035, "beta": 112.88}, "sites": [["La", "2e", 0.1772, 0.25, 0.3427], ["At", "2e", 0.74, 0.25, 0.9385], ["Cl", "2e", 0.0908, 0.25, 0.6724], ["Cl", "2e", 0.6094, 0.25, 0.4209]], "relaxed_in": "r²SCAN+rVV10", "starting_structure": "a guess, made by putting other elements into another crystal's structure, with its cell estimated from like compounds, by learned potentials and a fit to DFT's volumes"}, "ground_state": {"method": "r²SCAN+rVV10", "program": "dft", "energy_above_hull_meV_per_atom": 0, "magnetic_order": "none"}, "notes_on_the_results": {"notes": ["Holes, whose edge lies at Γ: 0.64 mₑ along a, 2.27 along b and 80 normal to the ab plane, with a harmonic mean of 1.49. Their density-of-states mass, with all bands and valleys, is 3.35 mₑ. At the edge's own wavevector, the next band lies 0.17 eV lower. Among the states within 0.1 eV of the edge, that vertical distance falls to about 0.10 eV."], "on_the_method": {"known_error": "We have no test on bands as narrow as its electrons', whose masses depend strongly on the functional, and whose real carriers often hop as small polarons."}}, "run_times": {"this_property": ["r²SCAN+rVV10 single point with band energies, 2 runs (8 atoms, 40 k-points): 28 s (bands at 18 k-points) and 42 s (bands at 64 k-points) on 4 vCPUs (Intel Xeon).", "r²SCAN+rVV10 single point with band energies, 4 runs (8 atoms, 40 k-points): from 17 s (bands at 320 k-points) to 27 s (bands at 286 k-points) on 16 vCPUs, summing to 89 s.", "BoltzTraP2, band interpolation and Boltzmann transport (8 atoms, 17 bands, 593 irreducible k-points): 22 s on 4 vCPUs (AMD EPYC).", "Together these used 30 vCPU-minutes."]}}